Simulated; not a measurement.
{"formula": "Fr2SCl6", "space_group": "Fm-3m", "property": "relaxed structure and formation energy", "method": {"name": "r²SCAN+rVV10", "program": "dft", "known_error": "On compounds with a large volume per atom in our tests, it missed measured formation enthalpies by 0.06 eV per atom and volumes by 1.7% on average."}, "notes": ["A learned potential took the relaxation's first steps, and DFT finished it. No distortion of lower symmetry was looked for, except any that an order of spins or orbitals brings, so the crystal may be unstable against one.", "The values with spin–orbit coupling rest on a further run, with no atom moved. All the others leave it out.", "The hull is built from a list of measured and predicted phases of these elements, in the same method. Most of those were relaxed by a learned potential and then loosely by DFT, which in a few left the potential's cell as it was.", "Our list of phases has no other structure of this formula, so none was compared.", "Nearly all the compounds of Fr from which the hull is built are copies of like elements' compounds, so a missing competing phase is likelier than usual.", "Francium has no stable isotope, so this crystal is radioactive.", "The gap of a halide in r²SCAN+rVV10 is typically 25 to 35% too narrow, by our tests."], "values": {"formation_energy_eV_per_atom": -1.278, "energy_above_hull_meV_per_atom": 0, "band_gap_eV": 2.45, "gap_is_direct": false, "least_direct_gap_eV": 2.63, "density_g_per_cm3": 4.2, "volume_Å3_per_atom": 30.32, "magnetic_order": "none", "formation_energy_with_spin_orbit_eV_per_atom": -1.278, "band_gap_with_spin_orbit_eV": 2.45, "least_direct_gap_with_spin_orbit_eV": 2.62, "dimensions_of_bonding": 3, "is_polar": false, "nearest_neighbours_Å": {"S–Cl": 2.34, "Fr–Cl": 3.65}, "neighbours": {"Fr": "12 Cl at 3.65 Å [FrCl₁₂ cuboctahedron]", "S": "6 Cl at 2.34 Å", "Cl": "1 S at 2.34 Å and 4 Fr at 3.65 Å"}, "lowest_mixture_of_other_formulas": [{"formula": "SCl4", "space_group": "C2/c", "share_of_atoms": 0.556, "formation_energy_eV_per_atom": -0.347, "structure_is_by_analogy": true}, {"formula": "FrCl", "space_group": "Pm-3m", "share_of_atoms": 0.444, "formation_energy_eV_per_atom": -2.266, "structure_is_by_analogy": true}], "energy_above_that_mixture_meV_per_atom": -79}, "structure": {"cell": {"a": 10.296}, "sites": [["Fr", "8c", 0.25, 0.25, 0.25], ["S", "4a", 0, 0, 0], ["Cl", "24e", 0.2273, 0, 0]], "relaxed_in": "r²SCAN+rVV10", "before_relaxation": {"source": "a guess, made by putting other elements into another crystal's structure, with its cell estimated from like compounds, by learned potentials and a fit to DFT's volumes", "space_group": "Fm-3m", "cell": {"a": 10.422}, "sites": [["Fr", "8c", 0.25, 0.25, 0.25], ["S", "4a", 0, 0, 0], ["Cl", "24e", 0.2263, 0, 0]]}}, "notes_on_the_results": {"notes": ["The formation energy is relative to bcc Fr (a calculated form, as the solid has never been made), orthorhombic S₈ and Cl₂ molecules.", "The relaxed crystal is itself among the listed phases, one built by analogy with a form of Cs₂SeCl₆.", "No moments survive from a start with parallel spins.", "The band gap is indirect, from W to L. The least direct gap lies at L."]}, "run_times": {"relaxation_and_ground_state": ["The learned potential PET-MAD, first guess at the structure, which DFT may not use (9 atoms): 11 s on 4 vCPUs (Intel Xeon).", "r²SCAN+rVV10 single point, 3 runs (9 atoms): from 19 s (5×5×5 k-mesh) to 45 s (4×4×4 k-mesh, spin-polarised) on 4 vCPUs (Intel Xeon), summing to 83 s.", "r²SCAN+rVV10 relaxation (9 atoms, 4×4×4 k-mesh, 4 steps): 91 s on 4 vCPUs (Intel Xeon).", "r²SCAN+rVV10 single point with band energies, 2 runs (9 atoms, 4×4×4 k-mesh): 26 s (bands at 13 k-points) and 31 s (bands at 22 k-points) on 4 vCPUs (Intel Xeon).", "r²SCAN+rVV10+SOC single point with band energies (9 atoms, 3×3×3 k-mesh, bands at 10 k-points): 15 s on 16 vCPUs (AMD EPYC).", "Together these used 20 vCPU-minutes."]}}